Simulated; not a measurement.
{"material": "P6₃/mmc MnAs(10-11) on F-43m BeS(110)", "family": "metals on semiconductors and insulators", "design": {"substrate": "BeS", "film": "MnAs", "fit": 1}, "method": "One abrupt interface between two stoichiometric slabs in vacuum, at 0 K, with the film strained to the substrate. Indices are on the axes of each space group's standard setting. Each crystal was relaxed beforehand in r²SCAN+rVV10 in VASP. The learned potential PET-MAD ranked its faces and endings, and with D3 chose the arrangement, and but for magnetic metals and some other magnets set the film's thinning and inner displacements and each slab's far face, which DFT holds as they are. r²SCAN+rVV10 in our DFT code (PAW, 480 eV, dipole correction) relaxed up to 6 Å on each side of the interface, and the same atoms of each slab alone, for up to three pairs of endings. The values are those of the pair with the highest work of separation less the cost of its two cuts, which is the potential's less what the bare slabs gain in DFT. Band edges are those of the unstrained bulk crystals in HSE06, plus any spin–orbit shift from r²SCAN in VASP, lined up by the atoms' potentials in each slab's middle, and followed to the interface along any field there.", "check_against_measurements": {"summary": "The barriers were compared with published measurements on 249 pairs, whatever face was measured and with a pair's two barriers related by its measured gap, and were 0.45 eV off for electrons and 0.53 for holes (root mean square), with the largest misses on wide gaps. Their differences between two substrates under one metal beat predicting none, though for electrons only narrowly without the gaps of over 5 eV, but those between two metals on one substrate didn't: they were 0.44 eV off against 0.38, though 70% of those measured at 0.2 eV or more had the right sign. The works were compared with those of 62 pairs, mostly from liquid drops on ceramics or glass and then raised by 28% (the median by which the solid metals' calculated surface energies exceed their liquids' measured surface tensions), and were 0.76 J/m² too high on average, most of all on nitrides, SiC and diamond, and their differences were worse than predicting none (1.04 against 0.54 J/m²). The dipole is unchecked. Where two metals' barriers were calculated to differ by 0.65 eV or more, the measured difference was typically a third of that, so a ranking of metals is the calculation's, and may not hold in real contacts. The 25 electron barriers that were calculated at 0.6 eV or less, with 1.5 eV or more for holes, were 0.5 eV too low on average. About a fifth of the library was added after this comparison: most of its magnets, ordered alloys and semimetals, every crystal of over 24 atoms, and those with Pr, Nd or a noble gas. Eleven electron barriers with those metals, seven of them Cr's, were then 0.77 eV off, or 0.43 without Cr on BN, which was 2.2 eV too low. Three more were stopped unfinished.", "properties": {"electron barrier": {"bar": "missed, with an error in a change of substrate of 0.63 eV, against a bar of 0.40 and 1.31 for predicting no change", "least_change_taken_as_resolved": "0.65 eV"}, "hole barrier": {"bar": "missed, with an error in a change of substrate of 0.80 eV, against a bar of 0.40 and 1.71 for predicting no change", "least_change_taken_as_resolved": "0.8 eV"}}, "failed": {"a barrier's change between two metals on one substrate": "an error of 0.44 eV, against a bar of 0.40 and 0.38 for predicting no change", "work of separation": "an error in a change of 1.04 J/m², against a bar of 0.45 and 0.54 for predicting no change"}}, "known_limit": "Against measurements of liquid metals on crystals with a gap, this method's works of separation did worse than predicting no change. They are those of ideal, clean faces, and can be many times the measured ones, above all on diamond, SiC and nitrides. Our DFT code often warns that a k-mesh, which is shifted off Γ, lacks the crystal's symmetry. For 107 bulk crystals with that warning, the HSE06 gaps were within 0.1 eV of VASP's. Its effect on the slabs is untested.", "warnings": ["r²SCAN often makes a magnetic metal's moments too large, as it may MnAs's.", "Nothing tests how far the two crystals would react in time, or whether this interface could be grown. Other faces, endings or oxygen contents can give very different values."], "substrate": {"formula": "BeS", "space_group": "F-43m", "lattice_lengths_A": [4.865, 4.865, 4.865], "face": "(110)", "cells_in_the_ending": 1, "outer_planes_before_relaxing": "BeS, BeS at 1.7 Å", "on_the_relaxed_bare_face": "each element's outermost atom lies at a depth of 0.0 Å for S and 0.5 Å for Be", "hse06_gap_eV": 4.08, "r2scan_rvv10_gap_without_spin_orbit_coupling_eV": 3.53, "spin_orbit_coupling_included": false, "bare_ionisation_energy_eV": 7.17, "bare_electron_affinity_eV": 3.1}, "film": {"formula": "MnAs", "space_group": "P6_3/mmc", "lattice_lengths_A": [3.736, 3.736, 5.686], "face": "(10-11)", "cells_in_the_ending": 1, "outer_planes_before_relaxing": "Mn, MnAs at 1.3 Å, As at 1.6 Å, Mn at 2.8 Å", "on_the_relaxed_bare_face": "each element's outermost atom lies at a depth of 0.0 Å for Mn and 0.7 Å for As", "note": "The lattice lengths are the unstrained crystal's, and the bare levels the strained film's.", "bare_work_function_eV": 3.57}, "fit": "4 cells of MnAs(10-11) on 6 of BeS(110), with [11-2-3] along [1-10], in 100.4 Å² and 212 atoms; the film is strained by +3.9% and −1.1% in the plane and −1.5% along its normal", "values": {"electron_barrier_eV": 1.38, "hole_barrier_eV": 2.7, "work_of_separation_J_per_m2": 0.62, "shortest_distance_across_A": 2.39, "interface_dipole_eV": -0.9}, "standard_errors": {}, "definitions": {"electron_barrier_eV": "The substrate's conduction edge less the Fermi level.", "hole_barrier_eV": "The Fermi level less the substrate's valence edge.", "work_of_separation_J_per_m2": "The energy to part the interface into two relaxed slabs, with the film still strained.", "shortest_distance_across_A": "The shortest distance between an atom of the substrate and one of the film.", "interface_dipole_eV": "How far joining raises the film's levels against the substrate's, from where a common vacuum level puts them."}, "search": ["the learned potential PET-MAD, with D3's dispersion, relaxed 32 placings of 2 pairs of endings, and has a work of separation of 1.48 J/m² for this one", "BeS ends, before relaxing and in one cell of its face, in BeS, BeS at 1.7 Å", "MnAs ends, before relaxing and in one cell of its face, in Mn, MnAs at 1.3 Å, As at 1.6 Å, Mn at 2.8 Å", "the potential has no spin, and was given V in place of Mn", "in the search, magnetic MnAs kept its bulk's structure throughout"], "other_endings": ["in the same DFT with MnAs ending in MnAs, As at 0.5 Å, Mn at 1.6 Å, MnAs at 2.9 Å, which ranks 0.39 J/m² behind: electron barrier 1.93 eV, hole barrier 2.15 eV, dipole −0.08 eV and work of separation 0.35 J/m², with a bare work function of 4.94 eV for MnAs and As–Be nearest across (its joined cell's furthest atom, of Be, moved 0.55 Å)"], "bonding": "shortest distance across 2.39 Å (As–Be, the film's atom first); contacts within 1.17 times their covalent radii and 0.7 Å of both atoms' shortest: As–Be 1.0 per nm² at 2.39 Å, Mn–S 6.0 per nm² at 2.39–2.74 Å, Mn–Be 4.0 per nm² at 2.50–2.75 Å", "magnetism": ["bulk MnAs is ferromagnetic, with 3.8 µB on Mn and 3.6 µB for each formula unit, which came lowest from 6 collinear starts in VASP's r²SCAN before it was relaxed, by 61 meV for each magnetic atom; longer and non-collinear orders weren't tried, and the real crystal's may differ", "in our DFT code's spheres, which differ from VASP's, its magnetic atoms nearest the interface have 3.8 to 3.9 µB on Mn, against 4.0 µB on Mn at the bare face; inside the slab they have 3.6 to 3.8 µB on Mn", "with spins started as in the bulk, the joined cell has 148.2 µB, and its parts 149.8"], "moments_of_the_structures_atoms_bohr_magnetons": [0.0, -0.0, 0.0, -0.0, 0.0, 0.0, 0.0, 0.0, 0.0, 0.0, 0.0, 0.0, 0.0, 0.0, 0.0, 0.0, 0.0, 0.0, -0.0, 0.0, 0.02, 0.02, 0.0, -0.0, 0.0, -0.0, 0.0, -0.0, 0.0, 0.0, 0.0, 0.0, 0.0, 0.0, 0.0, 0.0, 0.0, 0.0, 0.0, 0.0, 0.01, 0.0, 0.01, 0.02, 0.0, -0.0, 0.0, -0.0, 0.0, -0.0, 0.0, -0.0, 0.0, 0.0, 0.0, -0.0, 0.0, 0.0, 0.0, -0.0, 0.0, 0.0, -0.0, 0.0, 0.01, 0.01, 0.0, -0.0, 0.0, -0.0, -0.0, -0.0, 0.0, -0.0, -0.0, 0.0, 0.0, -0.0, -0.0, 0.0, 0.0, -0.0, -0.0, 0.0, 0.0, 0.0, -0.08, 0.0, 0.0, -0.0, 0.0, -0.0, 0.0, 0.0, 0.0, 0.0, 0.0, 0.0, 0.0, 0.0, 0.0, 0.0, 0.0, 0.0, 0.0, 0.0, 0.01, 0.0, 0.01, 0.02, 0.0, -0.0, 0.0, -0.0, 0.0, 0.0, 0.0, -0.0, -0.0, 0.0, 0.0, -0.0, -0.0, 0.0, 0.0, -0.0, -0.0, 0.0, 0.01, 0.0, -0.07, 0.03, -0.29, 3.86, -0.29, 3.67, -0.2, 3.66, -0.16, 3.73, -0.16, 3.72, -0.16, 3.62, -0.16, 3.63, -0.19, 3.84, -0.14, 3.92, -0.17, 3.75, -0.29, 3.86, -0.29, 3.67, -0.21, 3.66, -0.16, 3.73, -0.15, 3.73, -0.16, 3.64, -0.16, 3.69, -0.17, 3.51, -0.14, 3.66, -0.18, 3.91, -0.28, 3.86, -0.29, 3.68, -0.21, 3.67, -0.17, 3.73, -0.16, 3.76, -0.17, 3.74, -0.16, 3.9, -0.17, 3.85, -0.11, 3.81, -0.05, 3.9, -0.28, 3.86, -0.29, 3.67, -0.21, 3.67, -0.17, 3.73, -0.16, 3.72, -0.17, 3.73, -0.17, 3.78, -0.18, 4.0, -0.12, 4.1, -0.06, 3.91], "structure": {"cell_A": [[-6.88, 0.0, 0.0], [-3.44, -14.594, 0.0], [0.0, 0.0, 44.8]], "symbols": "Be S Be S Be S Be S Be S Be S Be S Be S Be S Be S Be S Be S Be S Be S Be S Be S Be S Be S Be S Be S Be S Be S Be S Be S Be S Be S Be S Be S Be S Be S Be S Be S Be S Be S Be S Be S Be S Be S Be S Be S Be S Be S Be S Be S Be S Be S Be S Be S Be S Be S Be S Be S Be S Be S Be S Be S Be S Be S Be S Be S Be S Be S Be S Be S Be S Be S As Mn As Mn As Mn As Mn As Mn As Mn As Mn As Mn As Mn As Mn As Mn As Mn As Mn As Mn As Mn As Mn As Mn As Mn As Mn As Mn As Mn As Mn As Mn As Mn As Mn As Mn As Mn As Mn As Mn As Mn As Mn As Mn As Mn As Mn As Mn As Mn As Mn As Mn As Mn As Mn", "substrate_atoms": 132, "positions_from_the_learned_potential_A": [[-6.88, -10.07, 7.15], [-5.16, -6.14, 6.66], [-5.16, -7.3, 8.41], [-6.88, -8.51, 8.47], [-6.88, -9.73, 10.2], [-5.16, -6.09, 10.17], [-5.16, -7.3, 11.89], [-6.88, -8.51, 11.89], [-6.88, -9.73, 13.61], [-5.16, -6.08, 13.61], [-5.16, -7.3, 15.33], [-6.88, -8.51, 15.33], [-6.88, -9.73, 17.05], [-5.16, -6.08, 17.05], [-5.16, -7.3, 18.77], [-6.88, -8.51, 18.77], [-6.89, -9.73, 20.51], [-5.21, -6.06, 20.48], [-5.28, -7.34, 22.13], [-6.96, -8.63, 22.35], [-6.85, -9.99, 24.11], [-5.25, -6.21, 23.89], [-6.88, -5.2, 7.15], [-5.16, -1.27, 6.66], [-5.16, -2.43, 8.41], [-6.88, -3.64, 8.47], [-6.88, -4.87, 10.2], [-5.16, -1.22, 10.17], [-5.16, -2.43, 11.89], [-6.88, -3.65, 11.89], [-6.88, -4.86, 13.61], [-5.16, -1.22, 13.61], [-5.16, -2.43, 15.33], [-6.88, -3.65, 15.33], [-6.88, -4.86, 17.05], [-5.16, -1.22, 17.05], [-5.16, -2.43, 18.77], [-6.88, -3.65, 18.77], [-6.9, -4.83, 20.49], [-5.15, -1.18, 20.46], [-5.21, -2.39, 22.12], [-6.88, -3.64, 22.3], [-6.92, -4.89, 24.09], [-5.06, -1.21, 23.91], [-3.44, -10.07, 7.15], [-1.72, -6.14, 6.66], [-8.6, -7.3, 8.41], [-3.44, -8.51, 8.47], [-3.44, -9.73, 10.2], [-1.72, -6.09, 10.17], [-8.6, -7.3, 11.89], [-3.44, -8.51, 11.89], [-3.44, -9.73, 13.61], [-1.72, -6.08, 13.61], [-1.72, -7.3, 15.33], [-3.44, -8.51, 15.33], [-3.44, -9.73, 17.05], [-1.72, -6.08, 17.05], [-1.72, -7.3, 18.77], [-3.44, -8.51, 18.77], [-3.45, -9.76, 20.43], [-1.71, -6.06, 20.46], [-1.74, -7.31, 22.12], [-3.5, -8.43, 22.04], [-3.76, -9.02, 23.92], [-1.84, -6.03, 23.73], [-3.44, -5.2, 7.15], [-1.72, -1.27, 6.66], [-1.72, -2.43, 8.41], [-3.44, -3.64, 8.47], [-3.44, -4.87, 10.2], [-1.72, -1.22, 10.17], [-1.72, -2.43, 11.89], [-3.44, -3.65, 11.89], [-3.44, -4.86, 13.61], [-1.72, -1.22, 13.61], [-1.72, -2.43, 15.33], [-3.44, -3.65, 15.33], [-3.44, -4.86, 17.05], [-1.72, -1.22, 17.05], [-1.72, -2.43, 18.77], [-3.44, -3.65, 18.77], [-3.46, -4.87, 20.46], [-1.69, -1.24, 20.47], [-1.69, -2.4, 22.21], [-3.48, -3.56, 22.19], [-3.58, -4.97, 23.65], [-1.7, -1.19, 23.89], [-3.44, -0.34, 7.15], [-5.16, -11.0, 6.66], [-5.16, -12.16, 8.41], [-6.88, -13.37, 8.47], [-3.44, -0.0, 10.2], [-5.16, -10.95, 10.17], [-5.16, -12.16, 11.89], [-6.88, -13.38, 11.89], [-3.44, 0.0, 13.61], [-5.16, -10.95, 13.61], [-5.16, -12.16, 15.33], [-6.88, -13.38, 15.33], [-3.44, 0.0, 17.05], [-5.16, -10.95, 17.05], [-5.16, -12.16, 18.77], [-6.88, -13.38, 18.77], [-3.38, -0.02, 20.43], [-5.16, -10.94, 20.53], [-5.04, -12.11, 22.26], [-6.75, -13.36, 22.11], [-3.33, -0.05, 23.68], [-4.87, -10.78, 24.2], [-6.88, -0.34, 7.15], [-8.6, -11.0, 6.66], [-8.6, -12.16, 8.41], [-3.44, -13.37, 8.47], [-6.88, -0.0, 10.2], [-8.6, -10.95, 10.17], [-8.6, -12.16, 11.89], [-3.44, -13.38, 11.89], [-6.88, 0.0, 13.61], [-8.6, -10.95, 13.61], [-8.6, -12.16, 15.33], [-3.44, -13.38, 15.33], [-6.88, 0.0, 17.05], [-8.6, -10.95, 17.05], [-8.6, -12.16, 18.77], [-3.44, -13.38, 18.77], [-3.45, -14.58, 20.46], [-8.6, -10.95, 20.49], [-8.53, -12.25, 22.1], [-3.4, -13.39, 22.21], [-0.04, -0.03, 23.92], [-8.25, -11.55, 24.01], [-9.43, -14.14, 38.14], [-7.3, -1.86, 37.91], [-2.59, -0.53, 37.68], [-4.86, -1.17, 36.52], [-7.13, -1.81, 35.37], [-2.43, -0.48, 35.14], [-3.74, -2.8, 34.91], [-3.43, -14.39, 33.75], [-2.26, -0.43, 32.6], [-3.58, -2.75, 32.37], [-5.75, -1.42, 32.14], [-1.14, -2.06, 30.99], [-3.41, -2.7, 29.83], [-5.58, -1.37, 29.6], [-0.88, -0.04, 29.37], [-3.15, -0.68, 28.22], [-5.42, -1.33, 27.06], [-4.15, -14.59, 26.83], [-2.02, -2.31, 26.6], [-8.59, -13.9, 25.45], [-5.13, -3.19, 38.14], [-6.44, -5.51, 37.91], [-1.73, -4.18, 37.68], [-4.0, -4.82, 36.52], [-6.27, -5.46, 35.37], [-1.57, -4.13, 35.14], [-2.88, -6.45, 34.91], [-6.01, -3.44, 33.75], [-1.4, -4.08, 32.6], [-2.72, -6.4, 32.37], [-4.89, -5.07, 32.14], [-7.16, -5.71, 30.99], [-2.55, -6.35, 29.83], [-4.72, -5.02, 29.6], [-6.9, -3.69, 29.37], [-2.29, -4.33, 28.22], [-4.56, -4.98, 27.06], [-6.73, -3.64, 26.83], [-8.04, -5.96, 26.6], [-4.29, -2.96, 25.45], [-4.27, -6.84, 38.14], [-5.58, -9.16, 37.91], [-7.75, -7.83, 37.68], [-3.14, -8.47, 36.52], [-5.41, -9.11, 35.37], [-7.59, -7.78, 35.14], [-8.9, -10.1, 34.91], [-5.15, -7.09, 33.75], [-7.42, -7.73, 32.6], [-8.73, -10.05, 32.37], [-4.03, -8.72, 32.14], [-6.3, -9.36, 30.99], [-8.57, -10.0, 29.83], [-3.86, -8.67, 29.6], [-6.04, -7.34, 29.37], [-8.31, -7.98, 28.22], [-3.7, -8.62, 27.06], [-5.87, -7.29, 26.83], [-7.18, -9.61, 26.6], [-3.43, -6.6, 25.45], [-3.41, -10.49, 38.14], [-4.72, -12.8, 37.91], [-6.89, -11.47, 37.68], [-9.16, -12.12, 36.52], [-4.55, -12.76, 35.37], [-6.73, -11.43, 35.14], [-8.04, -13.74, 34.91], [-4.29, -10.74, 33.75], [-6.56, -11.38, 32.6], [-7.88, -13.7, 32.37], [-3.17, -12.37, 32.14], [-5.44, -13.01, 30.99], [-7.71, -13.65, 29.83], [-3.0, -12.32, 29.6], [-5.18, -10.99, 29.37], [-7.45, -11.63, 28.22], [-9.72, -12.27, 27.06], [-5.01, -10.94, 26.83], [-6.32, -13.26, 26.6], [-2.57, -10.25, 25.45]], "relaxed_positions_A": [[-6.88, -10.07, 7.15], [-5.16, -6.14, 6.66], [-5.16, -7.3, 8.41], [-6.88, -8.51, 8.47], [-6.88, -9.73, 10.2], [-5.16, -6.09, 10.17], [-5.16, -7.3, 11.89], [-6.88, -8.51, 11.89], [-6.88, -9.73, 13.61], [-5.16, -6.08, 13.61], [-5.16, -7.3, 15.33], [-6.88, -8.51, 15.33], [-6.88, -9.73, 17.05], [-5.16, -6.08, 17.05], [-5.16, -7.3, 18.77], [-6.88, -8.51, 18.77], [-6.88, -9.74, 20.51], [-5.17, -6.08, 20.48], [-5.21, -7.31, 22.19], [-6.91, -8.52, 22.25], [-6.9, -9.77, 24.01], [-5.2, -6.14, 23.91], [-6.88, -5.2, 7.15], [-5.16, -1.27, 6.66], [-5.16, -2.43, 8.41], [-6.88, -3.64, 8.47], [-6.88, -4.87, 10.2], [-5.16, -1.22, 10.17], [-5.16, -2.43, 11.89], [-6.88, -3.65, 11.89], [-6.88, -4.86, 13.61], [-5.16, -1.22, 13.61], [-5.16, -2.43, 15.33], [-6.88, -3.65, 15.33], [-6.88, -4.86, 17.05], [-5.16, -1.22, 17.05], [-5.16, -2.43, 18.77], [-6.88, -3.65, 18.77], [-6.88, -4.86, 20.47], [-5.16, -1.2, 20.48], [-5.14, -2.41, 22.17], [-6.87, -3.63, 22.23], [-6.93, -5.14, 23.61], [-5.0, -1.28, 23.97], [-3.44, -10.07, 7.15], [-1.72, -6.14, 6.66], [-8.6, -7.3, 8.41], [-3.44, -8.51, 8.47], [-3.44, -9.73, 10.2], [-1.72, -6.09, 10.17], [-8.6, -7.3, 11.89], [-3.44, -8.51, 11.89], [-3.44, -9.73, 13.61], [-1.72, -6.08, 13.61], [-1.72, -7.3, 15.33], [-3.44, -8.51, 15.33], [-3.44, -9.73, 17.05], [-1.72, -6.08, 17.05], [-1.72, -7.3, 18.77], [-3.44, -8.51, 18.77], [-3.45, -9.76, 20.45], [-1.72, -6.08, 20.46], [-1.75, -7.33, 22.15], [-3.48, -8.5, 22.14], [-3.49, -9.97, 23.51], [-1.83, -6.09, 23.79], [-3.44, -5.2, 7.15], [-1.72, -1.27, 6.66], [-1.72, -2.43, 8.41], [-3.44, -3.64, 8.47], [-3.44, -4.87, 10.2], [-1.72, -1.22, 10.17], [-1.72, -2.43, 11.89], [-3.44, -3.65, 11.89], [-3.44, -4.86, 13.61], [-1.72, -1.22, 13.61], [-1.72, -2.43, 15.33], [-3.44, -3.65, 15.33], [-3.44, -4.86, 17.05], [-1.72, -1.22, 17.05], [-1.72, -2.43, 18.77], [-3.44, -3.65, 18.77], [-3.44, -4.87, 20.47], [-1.71, -1.21, 20.48], [-1.71, -2.39, 22.23], [-3.44, -3.6, 22.15], [-3.53, -4.86, 23.76], [-1.65, -1.25, 23.95], [-3.44, -0.34, 7.15], [-5.16, -11.0, 6.66], [-5.16, -12.16, 8.41], [-6.88, -13.37, 8.47], [-3.44, -0.0, 10.2], [-5.16, -10.95, 10.17], [-5.16, -12.16, 11.89], [-6.88, -13.38, 11.89], [-3.44, 0.0, 13.61], [-5.16, -10.95, 13.61], [-5.16, -12.16, 15.33], [-6.88, -13.38, 15.33], [-3.44, 0.0, 17.05], [-5.16, -10.95, 17.05], [-5.16, -12.16, 18.77], [-6.88, -13.38, 18.77], [-3.42, 0.01, 20.51], [-5.16, -10.97, 20.51], [-5.14, -12.18, 22.28], [-6.85, -13.38, 22.27], [-3.27, -0.01, 23.99], [-5.16, -10.95, 23.99], [-6.88, -0.34, 7.15], [-8.6, -11.0, 6.66], [-8.6, -12.16, 8.41], [-3.44, -13.37, 8.47], [-6.88, -0.0, 10.2], [-8.6, -10.95, 10.17], [-8.6, -12.16, 11.89], [-3.44, -13.38, 11.89], [-6.88, 0.0, 13.61], [-8.6, -10.95, 13.61], [-8.6, -12.16, 15.33], [-3.44, -13.38, 15.33], [-6.88, 0.0, 17.05], [-8.6, -10.95, 17.05], [-8.6, -12.16, 18.77], [-3.44, -13.38, 18.77], [-3.44, -14.58, 20.5], [-8.6, -10.96, 20.49], [-8.6, -12.23, 22.19], [-3.42, -13.42, 22.27], [0.04, -0.16, 23.93], [-8.63, -10.96, 23.86], [-9.61, -14.27, 38.33], [-7.48, -1.99, 38.1], [-2.78, -0.66, 37.87], [-5.05, -1.3, 36.71], [-7.32, -1.94, 35.56], [-2.61, -0.61, 35.33], [-3.92, -2.93, 35.1], [-3.61, -14.52, 33.94], [-2.44, -0.56, 32.79], [-3.76, -2.88, 32.56], [-5.93, -1.55, 32.33], [-1.32, -2.19, 31.17], [-3.57, -2.8, 30.02], [-5.77, -1.49, 29.81], [-1.08, -0.2, 29.51], [-3.3, -0.82, 28.28], [-5.66, -1.58, 27.3], [-4.35, -14.89, 26.68], [-2.14, -2.6, 26.83], [-8.72, -14.18, 25.81], [-5.31, -3.32, 38.33], [-6.62, -5.64, 38.1], [-1.92, -4.31, 37.87], [-4.19, -4.95, 36.71], [-6.46, -5.59, 35.56], [-1.75, -4.26, 35.33], [-3.06, -6.58, 35.1], [-6.19, -3.57, 33.94], [-1.58, -4.21, 32.79], [-2.9, -6.53, 32.56], [-5.07, -5.2, 32.33], [-7.34, -5.84, 31.17], [-2.67, -6.55, 30.0], [-4.86, -5.17, 29.82], [-7.04, -3.81, 29.67], [-2.4, -4.45, 28.57], [-4.65, -5.0, 27.28], [-6.88, -3.79, 27.19], [-8.06, -5.97, 26.96], [-4.29, -3.06, 25.67], [-4.45, -6.97, 38.33], [-5.76, -9.29, 38.1], [-7.94, -7.96, 37.87], [-3.33, -8.6, 36.71], [-5.6, -9.24, 35.56], [-7.77, -7.91, 35.33], [-9.08, -10.23, 35.1], [-5.33, -7.22, 33.94], [-7.6, -7.86, 32.79], [-8.92, -10.18, 32.56], [-4.21, -8.85, 32.33], [-6.48, -9.49, 31.17], [-8.69, -10.2, 29.91], [-4.02, -8.85, 29.68], [-6.2, -7.46, 29.6], [-8.37, -8.14, 28.32], [-3.79, -8.67, 27.01], [-5.89, -7.21, 27.09], [-6.98, -9.35, 26.36], [-3.31, -6.41, 25.72], [-3.59, -10.62, 38.33], [-4.9, -12.94, 38.1], [-7.08, -11.6, 37.87], [-9.35, -12.25, 36.71], [-4.74, -12.89, 35.56], [-6.91, -11.56, 35.33], [-8.22, -13.88, 35.1], [-4.47, -10.87, 33.94], [-6.74, -11.51, 32.79], [-8.06, -13.83, 32.56], [-3.35, -12.5, 32.33], [-5.62, -13.14, 31.17], [-7.87, -13.83, 29.98], [-3.19, -12.51, 29.77], [-5.38, -11.15, 29.45], [-7.57, -11.92, 28.25], [-9.96, -12.55, 27.21], [-5.17, -11.12, 26.73], [-6.43, -13.48, 26.33], [-2.3, -10.44, 26.13]], "largest_force_eV_per_A": 0.078}, "run_times": ["structure search with the learned potential PET-MAD and D3 (212 atoms): 394 s on 16 vCPUs (AMD EPYC).", "r²SCAN+rVV10 potentials and edges of a bulk crystal in our DFT code (2 atoms): 4 s on 16 vCPUs (AMD EPYC).", "HSE06 band edges of a bulk crystal in our DFT code (2 atoms): 6 s on 16 vCPUs (AMD EPYC).", "r²SCAN+rVV10 relaxation of a slab in our DFT code, 3 runs (212 atoms): 2,070 to 3,691 s each on 60 vCPUs (Intel Xeon).", "r²SCAN+rVV10 single point of a slab in our DFT code, 2 runs (212 atoms): 475 to 504 s each on 60 vCPUs (AMD EPYC, Intel Xeon).", "r²SCAN+rVV10 relaxation of a slab in our DFT code, 3 runs (80 to 132 atoms): 135 to 1,165 s each on 16 vCPUs (Intel Xeon).", "r²SCAN+rVV10 single point of a slab in our DFT code, 3 runs (80 to 132 atoms): 165 to 425 s each on 16 vCPUs (Intel Xeon)."]}